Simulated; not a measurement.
{"series": "Selective deposition: TiBr₄ [titanium tetrabromide] on a layer of BuSH [butanethiol] on each surface", "what_changes": "the surface", "about": "These values are gathered from the members' own records, and the series may have further members that aren't given here. A pair of members is compared in the methods that have both. The methods disagree on it if two put it in opposite orders, each by more than any stated margin, and it's otherwise too close to tell if one is within that margin. Signs are counted likewise. A percentage is null where the mean size is within the margin. Agreement between methods doesn't show that they're right.", "quantities": [{"quantity": "the whole precursor's adsorption energy on the full layer, in eV", "methods_and_checks": ["Plane-wave PAW DFT on slabs in the DFT code. Learned potentials proposed the structures, r²SCAN+rVV10 converged them, and any other method is a single point on those. Energies have no zero-point terms. Each member has the fastest of its searched reactions, by transition-state theory at 250 °C and 10 Pa, so the sort can change along the series. A product can fall back until its by-product leaves, or until a further step uses it up, which is assumed to take a second. An H atom that splits off an arriving molecule on a metal is assumed not to return. The layer is one packing in a small periodic cell, on an ideal slab, and a missing molecule repeats in every cell. A real layer has a range of gaps, and boundaries and dirt, and can spread aside to make room. A co-reactant can also change it, as by hydrolysing a silane's remaining ligands. So these numbers don't say whether a real film grows. No barrier in a layer has been checked against a measurement. Forty cases on layers were searched again, from another seed and with twice the effort. In r²SCAN+rVV10, 76 bound states moved by 0.06 eV on average (5% of the binding), and three were lower by 0.2 to 0.9 eV. 126 reactions' tops moved by 0.15 eV (13% of their mean distance from the gas's level): 12 were lower by 0.2 to 1.3 eV, and 14 higher by 0.2 to 1.0. So the fastest rate at 250 °C moved over a hundredfold on 17 of 75 faces. Both searches share their potentials and their rules for sites, and can miss the same path. These are calculated steps on ideal slabs, and no forecast of whether or where a film grows, even where the methods agree. A rule that we built on such steps called 22 of 50 published cases of selective deposition rightly (44%), where always saying “no selectivity” gets 25."], "members": [{"member": "bare Cu(111)", "r²SCAN+rVV10": -0.57, "rev-vdW-DF2": -0.51, "optB88-vdW": -0.67}, {"member": "bare Ru(0001)", "r²SCAN+rVV10": -0.77, "rev-vdW-DF2": -0.65, "optB88-vdW": -0.85}, {"member": "bare TiN(100)", "r²SCAN+rVV10": -0.41, "rev-vdW-DF2": -0.35, "optB88-vdW": -0.51}], "agreement": {"margin": 0.1, "all methods": {"on_each_member's_sign": {"agree": 3, "disagree": 0}, "on_each_pair's_order": {"agree": 3, "disagree": 0}}, "rev-vdW-DF2 against r²SCAN+rVV10": {"on_each_member's_sign": {"agree": 3, "disagree": 0}, "on_each_pair's_order": {"agree": 3, "disagree": 0}, "mean_difference": 0.08, "mean_absolute_difference_as_percent_of_the_mean_size": 13.7, "mean_absolute_difference_in_changes_between_members_as_percent_of_their_mean_size": 16.7}, "optB88-vdW against r²SCAN+rVV10": {"on_each_member's_sign": {"agree": 3, "disagree": 0}, "on_each_pair's_order": {"agree": 3, "disagree": 0}, "mean_difference": -0.0933, "mean_absolute_difference_as_percent_of_the_mean_size": 16.0, "mean_absolute_difference_in_changes_between_members_as_percent_of_their_mean_size": 5.6}}}, {"quantity": "the energy of the fastest reaction's top on the full layer, from the reactants, in eV"}, {"quantity": "the whole precursor's adsorption energy on the layer with one molecule missing, in eV", "methods_and_checks": ["Plane-wave PAW DFT on slabs in the DFT code. Learned potentials proposed the structures, r²SCAN+rVV10 converged them, and any other method is a single point on those. Energies have no zero-point terms. Each member has the fastest of its searched reactions, by transition-state theory at 250 °C and 10 Pa, so the sort can change along the series. A product can fall back until its by-product leaves, or until a further step uses it up, which is assumed to take a second. An H atom that splits off an arriving molecule on a metal is assumed not to return. The layer is one packing in a small periodic cell, on an ideal slab, and a missing molecule repeats in every cell. A real layer has a range of gaps, and boundaries and dirt, and can spread aside to make room. A co-reactant can also change it, as by hydrolysing a silane's remaining ligands. So these numbers don't say whether a real film grows. No barrier in a layer has been checked against a measurement. Forty cases on layers were searched again, from another seed and with twice the effort. In r²SCAN+rVV10, 76 bound states moved by 0.06 eV on average (5% of the binding), and three were lower by 0.2 to 0.9 eV. 126 reactions' tops moved by 0.15 eV (13% of their mean distance from the gas's level): 12 were lower by 0.2 to 1.3 eV, and 14 higher by 0.2 to 1.0. So the fastest rate at 250 °C moved over a hundredfold on 17 of 75 faces. Both searches share their potentials and their rules for sites, and can miss the same path. These are calculated steps on ideal slabs, and no forecast of whether or where a film grows, even where the methods agree. A rule that we built on such steps called 22 of 50 published cases of selective deposition rightly (44%), where always saying “no selectivity” gets 25."], "members": [{"member": "bare Cu(111)", "r²SCAN+rVV10": -0.86, "rev-vdW-DF2": -0.71, "optB88-vdW": -0.97}, {"member": "bare Ru(0001)", "note": "It binds more strongly beyond a barrier to its entry. It's held by a transfer of charge, with no bond, and so this depends on its coverage.", "r²SCAN+rVV10": -1.1, "rev-vdW-DF2": -0.83, "optB88-vdW": -1.11}, {"member": "bare TiN(100)", "r²SCAN+rVV10": -0.49, "rev-vdW-DF2": -0.42, "optB88-vdW": -0.61}], "agreement": {"margin": 0.1, "all methods": {"on_each_member's_sign": {"agree": 3, "disagree": 0}, "on_each_pair's_order": {"agree": 3, "disagree": 0}}, "rev-vdW-DF2 against r²SCAN+rVV10": {"on_each_member's_sign": {"agree": 3, "disagree": 0}, "on_each_pair's_order": {"agree": 3, "disagree": 0}, "mean_difference": 0.163, "mean_absolute_difference_as_percent_of_the_mean_size": 20.0, "mean_absolute_difference_in_changes_between_members_as_percent_of_their_mean_size": 32.8}, "optB88-vdW against r²SCAN+rVV10": {"on_each_member's_sign": {"agree": 3, "disagree": 0}, "on_each_pair's_order": {"agree": 3, "disagree": 0}, "mean_difference": -0.08, "mean_absolute_difference_as_percent_of_the_mean_size": 9.8, "mean_absolute_difference_in_changes_between_members_as_percent_of_their_mean_size": 18.0}}}, {"quantity": "the energy of the fastest reaction's top on the layer with one molecule missing, from the reactants, in eV"}]}